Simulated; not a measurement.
{"series": "Thermal ALD from Ir(CH2CHCH2)(CO)3 and CH3OH", "what_changes": "the film or its face", "about": "These values are gathered from the members' own records, and the series may have further members that aren't given here. A pair of members is compared in the methods that have both. The methods disagree on it if two put it in opposite orders, each by more than any stated margin, and it's otherwise too close to tell if one is within that margin. Signs are counted likewise. A percentage is null where the mean size is within the margin. Agreement between methods doesn't show that they're right.", "quantities": [{"quantity": "the lowest temperature at which the precursor by itself goes on depositing its metal, or a carbide, nitride, oxide or phosphide of it, in K", "methods_and_checks": ["Our own mean-field simulations of thermal ALD on one face of the film, every 25 °C from 50 to 650 °C, with rate constants from plane-wave DFT: rev-vdW-DF2's structures and vibrations, and each functional's single points. Doses are 10 Pa of the precursor for 2 s and 100 Pa of each co-reactant for 10 s. optB88-vdW is close kin to rev-vdW-DF2, and RPBE has no dispersion, which can give a molecule a false barrier to landing. The model has only the film's own surface and buries free carbon only where a quantity says so, so it can miss the decomposition that ends a real window. It assumes that by-products never return, so that an uphill cycle can run, that a dose of Si or B limits itself, and that just one layer of a compound film can react in a cycle, and mixes freely. It also assumes that H and a co-reactant's own species don't crowd the precursor's, though in DFT's layers they do. Many windows rest on that, so a note gives rev-vdW-DF2's value with shared crowding where it differs. Each cycle has its own list of steps, whose choice can change a carbon-bearing precursor's growth hundreds of times, and decide whether there is any. A full layer can jam, since a step's products need their whole size in it, which can give a false lack of growth. Growth can be very sensitive to those sizes: making one residue 7% smaller cut one cycle's a hundredfold, and giving fragments that differ only in H their own sizes, in place of one, moved some onsets by over 200 K, in several functionals alike. Growth counts as the film's where it's near its composition, the precursor doesn't go on depositing with its residues, and no one foreign solid stays favoured, with over one atom a nm² of its foreign elements on the face, through all the doses (in unlimited growth, the precursor's) of the last cycle, or of most of the last ones where they swing. One usually is after some dose, so a real film may be impure. Growth doesn't count as self-limited where a longer dose of the precursor, or of a co-reactant with Al or Zn, was found to raise the deposit steeply, to several layers. All four functionals put every checked deposition from a halide, a carbonyl or RuO4 too far uphill, by about half of its enthalpy's mean size, so a lack of growth, or etching, may be false even where they agree. This model missed our pass mark against published processes (70% of each outcome right, and temperatures within 50 K, better than guessing their median and 75% in order). So did an earlier version, whose cases guided its changes. It ran at its own doses, on flat faces, and is fitted to no case, but wasn't built blind to any. Growth counted, self-limited or not, at any temperature that the paper tried, unless one foreign solid stayed favoured. The figures are rev-vdW-DF2's. Its new cases are too few for a pass. Of 6 processes that grew the metal, it grew it in 3, but all of those are just old cases with one more dose. In 6 that grew an oxide or a nitride, it grew no metal, but nothing else either. For 7 precursors, its temperatures of decomposition were a mean 219 K from the published ones (42% of the absolute temperature; +162 K with its sign), or 120 K (23%; +40 K) if their carbon can become graphite, against 85 K for guessing their median. Many of the published ones are only upper bounds, and one is disputed. On the old cases, which are no test of the changes, it grew the metal in 19 of the 24 that did (RPBE in 4, and rev-vdW-DF2 in 2 if every adsorbate crowds every other), and wrongly in 3 of the 11 that didn't. It was off by 78 K (16%; +58 K) in 18 lowest reported temperatures of growth, against 47 K for guessing, and by 267 K (50%; +255 K) in 8 of decomposition, or 126 K (24%; +37 K) with graphite, against 86 K. Temperatures outside 50 to 650 °C count as those ends, and without graphite 9 of the 15 precursors didn't decompose below 650 °C. Most of the processes that grew the metal burn the ligands of Ru, Rh or Ir, and none confirms the model's growth from a chloride, or of a silicide or an aluminide. The model also missed our pass mark on published processes for Co, Cu, Ni, Pt, W and four nitrides, with no silicide or aluminide among them. They were listed beforehand, but the model was then changed after runs on closely related cycles, and a few weren't calculated. In rev-vdW-DF2 it grew the metal in 13 of 15 that did (7 if every adsorbate crowds every other, and 4 in RPBE), though two of those were only a Cu precursor's own decomposition. The count stayed at 13 until more of nitrogen's steps were added, which made it 14, but that came after these results had been seen, so the gain is no test. It grew the metal in just 2 of 12 more that had been set aside as poorer tests. It grew a conducting nitride in 2 of 10 that did, and only from 450 °C. Of 28 that gave an oxide, another nitride or nothing, it wrongly grew the conductor in 11 (4 with that crowding), and nothing in 14. With O₂ or O₃ as the only co-reactant, all 12 processes of Co, Cu, Ni and W really gave oxides, but it gave the metal in 7. It was off by a mean 122 K (23% of the absolute temperature; +89 K with its sign) in 11 lowest reported temperatures of growth, most of all on the nitrides, against 79 K for guessing their median. In 11 temperatures of decomposition, many only bounds and none on Cu or Ni, it was off by 264 K (51%; +264 K), or 135 K (26%; +84 K) with graphite, against 66 K. Those figures count as 650 °C the 2 that didn't grow below that, and the 7 that didn't decompose (1 with graphite)."], "members": [{"member": "Ir(100)", "note": "No temperature can be given in RPBE. As the precursor lands, a ligand already lets go of much of its hold on the metal, so its binding includes that, and its first barriers aren't those of the whole molecule. Whether a search finds such a form is partly chance, and can make similar precursors' binding differ by over 2 eV. The precursor's carbon has no sink in the model's main runs, so any that stays shuts the face, and limits the growth by assumption. A lack of deposition by the precursor alone, or a window's upper end, is therefore no sign that it's stable. In the other limit, if its carbon can also become graphite with no barrier, which may be too easy, the precursor alone first goes on depositing at 175 °C in rev-vdW-DF2. Only bare C atoms and chains become graphite, so any other fragments can jam the face, and delay that by over 100 K.", "rev-vdW-DF2": 523.0, "r²SCAN+rVV10": 548.0, "optB88-vdW": 473.0}, {"member": "Ir(111)", "note": "With shared crowding, 373 K. The precursor's carbon has no sink in the model's main runs, so any that stays shuts the face, and limits the growth by assumption. A lack of deposition by the precursor alone, or a window's upper end, is therefore no sign that it's stable. In the other limit, if its carbon can also become graphite with no barrier, which may be too easy, the precursor alone first goes on depositing at 75 °C in rev-vdW-DF2. Only bare C atoms and chains become graphite, so any other fragments can jam the face, and delay that by over 100 K.", "rev-vdW-DF2": 348.0, "r²SCAN+rVV10": 373.0, "optB88-vdW": 348.0, "RPBE": 473.0}, {"member": "Ir(211)", "note": "Perhaps lower in rev-vdW-DF2 and optB88-vdW. With shared crowding, 348 K. In the model all sites are alike, and each fragment and top has the best place that was found, so on this face every site can act as the step's edge, and the terraces have no paths of their own. As the precursor lands, a ligand already lets go of much of its hold on the metal, so its binding includes that, and its first barriers aren't those of the whole molecule. Whether a search finds such a form is partly chance, and can make similar precursors' binding differ by over 2 eV. The precursor's carbon has no sink in the model's main runs, so any that stays shuts the face, and limits the growth by assumption. A lack of deposition by the precursor alone, or a window's upper end, is therefore no sign that it's stable. In the other limit, if its carbon can also become graphite with no barrier, which may be too easy, the precursor alone first goes on depositing at 50 °C in rev-vdW-DF2. Only bare C atoms and chains become graphite, so any other fragments can jam the face, and delay that by over 100 K.", "r²SCAN+rVV10": 348.0, "RPBE": 498.0}]}, {"quantity": "the lowest temperature at which one dose of the precursor by itself leaves a C atom a nm² in broken ligands, in K", "methods_and_checks": ["Our own mean-field simulations of thermal ALD on one face of the film, every 25 °C from 50 to 650 °C, with rate constants from plane-wave DFT: rev-vdW-DF2's structures and vibrations, and each functional's single points. Doses are 10 Pa of the precursor for 2 s and 100 Pa of each co-reactant for 10 s. optB88-vdW is close kin to rev-vdW-DF2, and RPBE has no dispersion, which can give a molecule a false barrier to landing. The model has only the film's own surface and buries free carbon only where a quantity says so, so it can miss the decomposition that ends a real window. It assumes that by-products never return, so that an uphill cycle can run, that a dose of Si or B limits itself, and that just one layer of a compound film can react in a cycle, and mixes freely. It also assumes that H and a co-reactant's own species don't crowd the precursor's, though in DFT's layers they do. Many windows rest on that, so a note gives rev-vdW-DF2's value with shared crowding where it differs. Each cycle has its own list of steps, whose choice can change a carbon-bearing precursor's growth hundreds of times, and decide whether there is any. A full layer can jam, since a step's products need their whole size in it, which can give a false lack of growth. Growth can be very sensitive to those sizes: making one residue 7% smaller cut one cycle's a hundredfold, and giving fragments that differ only in H their own sizes, in place of one, moved some onsets by over 200 K, in several functionals alike. Growth counts as the film's where it's near its composition, the precursor doesn't go on depositing with its residues, and no one foreign solid stays favoured, with over one atom a nm² of its foreign elements on the face, through all the doses (in unlimited growth, the precursor's) of the last cycle, or of most of the last ones where they swing. One usually is after some dose, so a real film may be impure. Growth doesn't count as self-limited where a longer dose of the precursor, or of a co-reactant with Al or Zn, was found to raise the deposit steeply, to several layers. All four functionals put every checked deposition from a halide, a carbonyl or RuO4 too far uphill, by about half of its enthalpy's mean size, so a lack of growth, or etching, may be false even where they agree. This model missed our pass mark against published processes (70% of each outcome right, and temperatures within 50 K, better than guessing their median and 75% in order). So did an earlier version, whose cases guided its changes. It ran at its own doses, on flat faces, and is fitted to no case, but wasn't built blind to any. Growth counted, self-limited or not, at any temperature that the paper tried, unless one foreign solid stayed favoured. The figures are rev-vdW-DF2's. Its new cases are too few for a pass. Of 6 processes that grew the metal, it grew it in 3, but all of those are just old cases with one more dose. In 6 that grew an oxide or a nitride, it grew no metal, but nothing else either. For 7 precursors, its temperatures of decomposition were a mean 219 K from the published ones (42% of the absolute temperature; +162 K with its sign), or 120 K (23%; +40 K) if their carbon can become graphite, against 85 K for guessing their median. Many of the published ones are only upper bounds, and one is disputed. On the old cases, which are no test of the changes, it grew the metal in 19 of the 24 that did (RPBE in 4, and rev-vdW-DF2 in 2 if every adsorbate crowds every other), and wrongly in 3 of the 11 that didn't. It was off by 78 K (16%; +58 K) in 18 lowest reported temperatures of growth, against 47 K for guessing, and by 267 K (50%; +255 K) in 8 of decomposition, or 126 K (24%; +37 K) with graphite, against 86 K. Temperatures outside 50 to 650 °C count as those ends, and without graphite 9 of the 15 precursors didn't decompose below 650 °C. Most of the processes that grew the metal burn the ligands of Ru, Rh or Ir, and none confirms the model's growth from a chloride, or of a silicide or an aluminide. The model also missed our pass mark on published processes for Co, Cu, Ni, Pt, W and four nitrides, with no silicide or aluminide among them. They were listed beforehand, but the model was then changed after runs on closely related cycles, and a few weren't calculated. In rev-vdW-DF2 it grew the metal in 13 of 15 that did (7 if every adsorbate crowds every other, and 4 in RPBE), though two of those were only a Cu precursor's own decomposition. The count stayed at 13 until more of nitrogen's steps were added, which made it 14, but that came after these results had been seen, so the gain is no test. It grew the metal in just 2 of 12 more that had been set aside as poorer tests. It grew a conducting nitride in 2 of 10 that did, and only from 450 °C. Of 28 that gave an oxide, another nitride or nothing, it wrongly grew the conductor in 11 (4 with that crowding), and nothing in 14. With O₂ or O₃ as the only co-reactant, all 12 processes of Co, Cu, Ni and W really gave oxides, but it gave the metal in 7. It was off by a mean 122 K (23% of the absolute temperature; +89 K with its sign) in 11 lowest reported temperatures of growth, most of all on the nitrides, against 79 K for guessing their median. In 11 temperatures of decomposition, many only bounds and none on Cu or Ni, it was off by 264 K (51%; +264 K), or 135 K (26%; +84 K) with graphite, against 66 K. Those figures count as 650 °C the 2 that didn't grow below that, and the 7 that didn't decompose (1 with graphite)."], "members": [{"member": "Ir(100)", "note": "Perhaps lower in rev-vdW-DF2, r²SCAN+rVV10, optB88-vdW and RPBE. As the precursor lands, a ligand already lets go of much of its hold on the metal, so its binding includes that, and its first barriers aren't those of the whole molecule. Whether a search finds such a form is partly chance, and can make similar precursors' binding differ by over 2 eV. The precursor's carbon has no sink in the model's main runs, so any that stays shuts the face, and limits the growth by assumption. A lack of deposition by the precursor alone, or a window's upper end, is therefore no sign that it's stable. In the other limit, if its carbon can also become graphite with no barrier, which may be too easy, the precursor alone first goes on depositing at 175 °C in rev-vdW-DF2. Only bare C atoms and chains become graphite, so any other fragments can jam the face, and delay that by over 100 K."}, {"member": "Ir(111)", "note": "Perhaps lower in rev-vdW-DF2, r²SCAN+rVV10 and optB88-vdW. With shared crowding, 398 K. The precursor's carbon has no sink in the model's main runs, so any that stays shuts the face, and limits the growth by assumption. A lack of deposition by the precursor alone, or a window's upper end, is therefore no sign that it's stable. In the other limit, if its carbon can also become graphite with no barrier, which may be too easy, the precursor alone first goes on depositing at 75 °C in rev-vdW-DF2. Only bare C atoms and chains become graphite, so any other fragments can jam the face, and delay that by over 100 K.", "RPBE": 498.0}, {"member": "Ir(211)", "note": "Perhaps lower in RPBE. In the model all sites are alike, and each fragment and top has the best place that was found, so on this face every site can act as the step's edge, and the terraces have no paths of their own. As the precursor lands, a ligand already lets go of much of its hold on the metal, so its binding includes that, and its first barriers aren't those of the whole molecule. Whether a search finds such a form is partly chance, and can make similar precursors' binding differ by over 2 eV. The precursor's carbon has no sink in the model's main runs, so any that stays shuts the face, and limits the growth by assumption. A lack of deposition by the precursor alone, or a window's upper end, is therefore no sign that it's stable. In the other limit, if its carbon can also become graphite with no barrier, which may be too easy, the precursor alone first goes on depositing at 50 °C in rev-vdW-DF2. Only bare C atoms and chains become graphite, so any other fragments can jam the face, and delay that by over 100 K.", "rev-vdW-DF2": 373.0, "r²SCAN+rVV10": 348.0, "optB88-vdW": 398.0}]}, {"quantity": "the lowest temperature at which the precursor by itself goes on depositing if its carbon can also become graphite with no barrier, in K", "methods_and_checks": ["Our own mean-field simulations of thermal ALD on one face of the film, every 25 °C from 50 to 650 °C, with rate constants from plane-wave DFT: rev-vdW-DF2's structures and vibrations, and each functional's single points. Doses are 10 Pa of the precursor for 2 s and 100 Pa of each co-reactant for 10 s. optB88-vdW is close kin to rev-vdW-DF2, and RPBE has no dispersion, which can give a molecule a false barrier to landing. The model has only the film's own surface and buries free carbon only where a quantity says so, so it can miss the decomposition that ends a real window. It assumes that by-products never return, so that an uphill cycle can run, that a dose of Si or B limits itself, and that just one layer of a compound film can react in a cycle, and mixes freely. It also assumes that H and a co-reactant's own species don't crowd the precursor's, though in DFT's layers they do. Many windows rest on that, so a note gives rev-vdW-DF2's value with shared crowding where it differs. Each cycle has its own list of steps, whose choice can change a carbon-bearing precursor's growth hundreds of times, and decide whether there is any. A full layer can jam, since a step's products need their whole size in it, which can give a false lack of growth. Growth can be very sensitive to those sizes: making one residue 7% smaller cut one cycle's a hundredfold, and giving fragments that differ only in H their own sizes, in place of one, moved some onsets by over 200 K, in several functionals alike. Growth counts as the film's where it's near its composition, the precursor doesn't go on depositing with its residues, and no one foreign solid stays favoured, with over one atom a nm² of its foreign elements on the face, through all the doses (in unlimited growth, the precursor's) of the last cycle, or of most of the last ones where they swing. One usually is after some dose, so a real film may be impure. Growth doesn't count as self-limited where a longer dose of the precursor, or of a co-reactant with Al or Zn, was found to raise the deposit steeply, to several layers. All four functionals put every checked deposition from a halide, a carbonyl or RuO4 too far uphill, by about half of its enthalpy's mean size, so a lack of growth, or etching, may be false even where they agree. This model missed our pass mark against published processes (70% of each outcome right, and temperatures within 50 K, better than guessing their median and 75% in order). So did an earlier version, whose cases guided its changes. It ran at its own doses, on flat faces, and is fitted to no case, but wasn't built blind to any. Growth counted, self-limited or not, at any temperature that the paper tried, unless one foreign solid stayed favoured. The figures are rev-vdW-DF2's. Its new cases are too few for a pass. Of 6 processes that grew the metal, it grew it in 3, but all of those are just old cases with one more dose. In 6 that grew an oxide or a nitride, it grew no metal, but nothing else either. For 7 precursors, its temperatures of decomposition were a mean 219 K from the published ones (42% of the absolute temperature; +162 K with its sign), or 120 K (23%; +40 K) if their carbon can become graphite, against 85 K for guessing their median. Many of the published ones are only upper bounds, and one is disputed. On the old cases, which are no test of the changes, it grew the metal in 19 of the 24 that did (RPBE in 4, and rev-vdW-DF2 in 2 if every adsorbate crowds every other), and wrongly in 3 of the 11 that didn't. It was off by 78 K (16%; +58 K) in 18 lowest reported temperatures of growth, against 47 K for guessing, and by 267 K (50%; +255 K) in 8 of decomposition, or 126 K (24%; +37 K) with graphite, against 86 K. Temperatures outside 50 to 650 °C count as those ends, and without graphite 9 of the 15 precursors didn't decompose below 650 °C. Most of the processes that grew the metal burn the ligands of Ru, Rh or Ir, and none confirms the model's growth from a chloride, or of a silicide or an aluminide. The model also missed our pass mark on published processes for Co, Cu, Ni, Pt, W and four nitrides, with no silicide or aluminide among them. They were listed beforehand, but the model was then changed after runs on closely related cycles, and a few weren't calculated. In rev-vdW-DF2 it grew the metal in 13 of 15 that did (7 if every adsorbate crowds every other, and 4 in RPBE), though two of those were only a Cu precursor's own decomposition. The count stayed at 13 until more of nitrogen's steps were added, which made it 14, but that came after these results had been seen, so the gain is no test. It grew the metal in just 2 of 12 more that had been set aside as poorer tests. It grew a conducting nitride in 2 of 10 that did, and only from 450 °C. Of 28 that gave an oxide, another nitride or nothing, it wrongly grew the conductor in 11 (4 with that crowding), and nothing in 14. With O₂ or O₃ as the only co-reactant, all 12 processes of Co, Cu, Ni and W really gave oxides, but it gave the metal in 7. It was off by a mean 122 K (23% of the absolute temperature; +89 K with its sign) in 11 lowest reported temperatures of growth, most of all on the nitrides, against 79 K for guessing their median. In 11 temperatures of decomposition, many only bounds and none on Cu or Ni, it was off by 264 K (51%; +264 K), or 135 K (26%; +84 K) with graphite, against 66 K. Those figures count as 650 °C the 2 that didn't grow below that, and the 7 that didn't decompose (1 with graphite)."], "members": [{"member": "Ir(100)", "note": "With shared crowding, 498 K. As the precursor lands, a ligand already lets go of much of its hold on the metal, so its binding includes that, and its first barriers aren't those of the whole molecule. Whether a search finds such a form is partly chance, and can make similar precursors' binding differ by over 2 eV. The precursor's carbon has no sink in the model's main runs, so any that stays shuts the face, and limits the growth by assumption. A lack of deposition by the precursor alone, or a window's upper end, is therefore no sign that it's stable. In the other limit, if its carbon can also become graphite with no barrier, which may be too easy, the precursor alone first goes on depositing at 175 °C in rev-vdW-DF2. Only bare C atoms and chains become graphite, so any other fragments can jam the face, and delay that by over 100 K.", "rev-vdW-DF2": 448.0, "r²SCAN+rVV10": 448.0, "optB88-vdW": 448.0, "RPBE": 423.0}, {"member": "Ir(111)", "note": "With shared crowding, 373 K. The precursor's carbon has no sink in the model's main runs, so any that stays shuts the face, and limits the growth by assumption. A lack of deposition by the precursor alone, or a window's upper end, is therefore no sign that it's stable. In the other limit, if its carbon can also become graphite with no barrier, which may be too easy, the precursor alone first goes on depositing at 75 °C in rev-vdW-DF2. Only bare C atoms and chains become graphite, so any other fragments can jam the face, and delay that by over 100 K.", "rev-vdW-DF2": 348.0, "r²SCAN+rVV10": 373.0, "optB88-vdW": 348.0, "RPBE": 473.0}, {"member": "Ir(211)", "note": "Perhaps lower in rev-vdW-DF2 and optB88-vdW. With shared crowding, 348 K. In the model all sites are alike, and each fragment and top has the best place that was found, so on this face every site can act as the step's edge, and the terraces have no paths of their own. As the precursor lands, a ligand already lets go of much of its hold on the metal, so its binding includes that, and its first barriers aren't those of the whole molecule. Whether a search finds such a form is partly chance, and can make similar precursors' binding differ by over 2 eV. The precursor's carbon has no sink in the model's main runs, so any that stays shuts the face, and limits the growth by assumption. A lack of deposition by the precursor alone, or a window's upper end, is therefore no sign that it's stable. In the other limit, if its carbon can also become graphite with no barrier, which may be too easy, the precursor alone first goes on depositing at 50 °C in rev-vdW-DF2. Only bare C atoms and chains become graphite, so any other fragments can jam the face, and delay that by over 100 K.", "r²SCAN+rVV10": 348.0, "RPBE": 498.0}]}, {"quantity": "the width of the film's window of self-limited growth up to 400 °C, in K (25 for each temperature in it)", "methods_and_checks": ["Our own mean-field simulations of thermal ALD on one face of the film, every 25 °C from 50 to 650 °C, with rate constants from plane-wave DFT: rev-vdW-DF2's structures and vibrations, and each functional's single points. Doses are 10 Pa of the precursor for 2 s and 100 Pa of each co-reactant for 10 s. optB88-vdW is close kin to rev-vdW-DF2, and RPBE has no dispersion, which can give a molecule a false barrier to landing. The model has only the film's own surface and buries free carbon only where a quantity says so, so it can miss the decomposition that ends a real window. It assumes that by-products never return, so that an uphill cycle can run, that a dose of Si or B limits itself, and that just one layer of a compound film can react in a cycle, and mixes freely. It also assumes that H and a co-reactant's own species don't crowd the precursor's, though in DFT's layers they do. Many windows rest on that, so a note gives rev-vdW-DF2's value with shared crowding where it differs. Each cycle has its own list of steps, whose choice can change a carbon-bearing precursor's growth hundreds of times, and decide whether there is any. A full layer can jam, since a step's products need their whole size in it, which can give a false lack of growth. Growth can be very sensitive to those sizes: making one residue 7% smaller cut one cycle's a hundredfold, and giving fragments that differ only in H their own sizes, in place of one, moved some onsets by over 200 K, in several functionals alike. Growth counts as the film's where it's near its composition, the precursor doesn't go on depositing with its residues, and no one foreign solid stays favoured, with over one atom a nm² of its foreign elements on the face, through all the doses (in unlimited growth, the precursor's) of the last cycle, or of most of the last ones where they swing. One usually is after some dose, so a real film may be impure. Growth doesn't count as self-limited where a longer dose of the precursor, or of a co-reactant with Al or Zn, was found to raise the deposit steeply, to several layers. All four functionals put every checked deposition from a halide, a carbonyl or RuO4 too far uphill, by about half of its enthalpy's mean size, so a lack of growth, or etching, may be false even where they agree. This model missed our pass mark against published processes (70% of each outcome right, and temperatures within 50 K, better than guessing their median and 75% in order). So did an earlier version, whose cases guided its changes. It ran at its own doses, on flat faces, and is fitted to no case, but wasn't built blind to any. Growth counted, self-limited or not, at any temperature that the paper tried, unless one foreign solid stayed favoured. The figures are rev-vdW-DF2's. Its new cases are too few for a pass. Of 6 processes that grew the metal, it grew it in 3, but all of those are just old cases with one more dose. In 6 that grew an oxide or a nitride, it grew no metal, but nothing else either. For 7 precursors, its temperatures of decomposition were a mean 219 K from the published ones (42% of the absolute temperature; +162 K with its sign), or 120 K (23%; +40 K) if their carbon can become graphite, against 85 K for guessing their median. Many of the published ones are only upper bounds, and one is disputed. On the old cases, which are no test of the changes, it grew the metal in 19 of the 24 that did (RPBE in 4, and rev-vdW-DF2 in 2 if every adsorbate crowds every other), and wrongly in 3 of the 11 that didn't. It was off by 78 K (16%; +58 K) in 18 lowest reported temperatures of growth, against 47 K for guessing, and by 267 K (50%; +255 K) in 8 of decomposition, or 126 K (24%; +37 K) with graphite, against 86 K. Temperatures outside 50 to 650 °C count as those ends, and without graphite 9 of the 15 precursors didn't decompose below 650 °C. Most of the processes that grew the metal burn the ligands of Ru, Rh or Ir, and none confirms the model's growth from a chloride, or of a silicide or an aluminide. The model also missed our pass mark on published processes for Co, Cu, Ni, Pt, W and four nitrides, with no silicide or aluminide among them. They were listed beforehand, but the model was then changed after runs on closely related cycles, and a few weren't calculated. In rev-vdW-DF2 it grew the metal in 13 of 15 that did (7 if every adsorbate crowds every other, and 4 in RPBE), though two of those were only a Cu precursor's own decomposition. The count stayed at 13 until more of nitrogen's steps were added, which made it 14, but that came after these results had been seen, so the gain is no test. It grew the metal in just 2 of 12 more that had been set aside as poorer tests. It grew a conducting nitride in 2 of 10 that did, and only from 450 °C. Of 28 that gave an oxide, another nitride or nothing, it wrongly grew the conductor in 11 (4 with that crowding), and nothing in 14. With O₂ or O₃ as the only co-reactant, all 12 processes of Co, Cu, Ni and W really gave oxides, but it gave the metal in 7. It was off by a mean 122 K (23% of the absolute temperature; +89 K with its sign) in 11 lowest reported temperatures of growth, most of all on the nitrides, against 79 K for guessing their median. In 11 temperatures of decomposition, many only bounds and none on Cu or Ni, it was off by 264 K (51%; +264 K), or 135 K (26%; +84 K) with graphite, against 66 K. Those figures count as 650 °C the 2 that didn't grow below that, and the 7 that didn't decompose (1 with graphite)."], "members": [{"member": "Ir(100)", "note": "As the precursor lands, a ligand already lets go of much of its hold on the metal, so its binding includes that, and its first barriers aren't those of the whole molecule. Whether a search finds such a form is partly chance, and can make similar precursors' binding differ by over 2 eV. The precursor's carbon has no sink in the model's main runs, so any that stays shuts the face, and limits the growth by assumption. A lack of deposition by the precursor alone, or a window's upper end, is therefore no sign that it's stable. In the other limit, if its carbon can also become graphite with no barrier, which may be too easy, the precursor alone first goes on depositing at 175 °C in rev-vdW-DF2. Only bare C atoms and chains become graphite, so any other fragments can jam the face, and delay that by over 100 K.", "rev-vdW-DF2": 0.0, "r²SCAN+rVV10": 0.0, "optB88-vdW": 0.0, "RPBE": 0.0}, {"member": "Ir(111)", "note": "The precursor's carbon has no sink in the model's main runs, so any that stays shuts the face, and limits the growth by assumption. A lack of deposition by the precursor alone, or a window's upper end, is therefore no sign that it's stable. In the other limit, if its carbon can also become graphite with no barrier, which may be too easy, the precursor alone first goes on depositing at 75 °C in rev-vdW-DF2. Only bare C atoms and chains become graphite, so any other fragments can jam the face, and delay that by over 100 K. ", "rev-vdW-DF2": 0.0, "r²SCAN+rVV10": 0.0, "optB88-vdW": 0.0, "RPBE": 0.0}, {"member": "Ir(211)", "note": "In the model all sites are alike, and each fragment and top has the best place that was found, so on this face every site can act as the step's edge, and the terraces have no paths of their own. As the precursor lands, a ligand already lets go of much of its hold on the metal, so its binding includes that, and its first barriers aren't those of the whole molecule. Whether a search finds such a form is partly chance, and can make similar precursors' binding differ by over 2 eV. The precursor's carbon has no sink in the model's main runs, so any that stays shuts the face, and limits the growth by assumption. A lack of deposition by the precursor alone, or a window's upper end, is therefore no sign that it's stable. In the other limit, if its carbon can also become graphite with no barrier, which may be too easy, the precursor alone first goes on depositing at 50 °C in rev-vdW-DF2. Only bare C atoms and chains become graphite, so any other fragments can jam the face, and delay that by over 100 K. Growth counts as self-limited at 250 to 275 °C in rev-vdW-DF2; 125 and 250 to 275 °C in r²SCAN+rVV10; 250 to 275 °C in optB88-vdW, though it's unlimited at a lower temperature. Only thresholds tell the two apart, so it may still rise in step with the dose. ", "rev-vdW-DF2": 0.0, "r²SCAN+rVV10": 0.0, "optB88-vdW": 0.0, "RPBE": 0.0}], "agreement": {"margin": 25.0, "all methods but RPBE": {"on_each_member's_sign": {"agree": 0, "disagree": 0, "too_close_to_tell": 3}, "on_each_pair's_order": {"agree": 0, "disagree": 0, "too_close_to_tell": 3}}, "all methods": {"on_each_member's_sign": {"agree": 0, "disagree": 0, "too_close_to_tell": 3}, "on_each_pair's_order": {"agree": 0, "disagree": 0, "too_close_to_tell": 3}}, "r²SCAN+rVV10 against rev-vdW-DF2": {"on_each_member's_sign": {"agree": 0, "disagree": 0, "too_close_to_tell": 3}, "on_each_pair's_order": {"agree": 0, "disagree": 0, "too_close_to_tell": 3}, "mean_difference": 0.0, "mean_absolute_difference_as_percent_of_the_mean_size": null, "mean_absolute_difference_in_changes_between_members_as_percent_of_their_mean_size": null}, "optB88-vdW against rev-vdW-DF2": {"on_each_member's_sign": {"agree": 0, "disagree": 0, "too_close_to_tell": 3}, "on_each_pair's_order": {"agree": 0, "disagree": 0, "too_close_to_tell": 3}, "mean_difference": 0.0, "mean_absolute_difference_as_percent_of_the_mean_size": null, "mean_absolute_difference_in_changes_between_members_as_percent_of_their_mean_size": null}, "RPBE against rev-vdW-DF2": {"on_each_member's_sign": {"agree": 0, "disagree": 0, "too_close_to_tell": 3}, "on_each_pair's_order": {"agree": 0, "disagree": 0, "too_close_to_tell": 3}, "mean_difference": 0.0, "mean_absolute_difference_as_percent_of_the_mean_size": null, "mean_absolute_difference_in_changes_between_members_as_percent_of_their_mean_size": null}}}]}